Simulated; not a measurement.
{"formula": "NbPS6", "space_group": "I4_1/acd", "property": "effective masses", "method": {"name": "r²SCAN+rVV10 without spin–orbit coupling or phonons, as the bare bands' conductivity masses, averaged over each edge's carriers at 300 K", "program": "The DFT code and BoltzTraP2 26.3.1"}, "notes": ["A carrier's mass is the harmonic mean over directions.", "The distance to the next band is the least at one k-point, among the states within 0.1 eV of the edge."], "caution": "Some of these results are doubtful; see the notes after them.", "structure": {"origin_choice": 2, "cell": {"a": 15.948, "c": 13.201}, "sites": [["Nb", "16f", 0.0757, 0.3257, 0.125], ["P", "16e", 0.4307, 0, 0.25], ["S", "32g", 0.0012, 0.0304, 0.6255], ["S", "32g", 0.0439, 0.2041, 0.0015], ["S", "32g", 0.1454, 0.1025, 0.768]], "relaxed_in": "r²SCAN+rVV10", "starting_structure": "a guess, made by putting other elements into another crystal's structure, and relaxing or resizing it with learned potentials"}, "values": {"electron_mass_mₑ": 1.6, "electron_masses_by_direction_mₑ": {"in the ab plane": 7.5, "along c": 0.63}, "electron_density_of_states_mass_mₑ": 2.6, "effective_density_of_conduction_states_at_300_K_per_cm3": 1e+20, "conduction_bottom_at": "Γ", "distance_to_the_next_conduction_band_eV": 0.0, "hole_mass_mₑ": 1.3, "hole_masses_by_direction_mₑ": {"in the ab plane": 2.1, "along c": 0.73}, "hole_density_of_states_mass_mₑ": 1.4, "effective_density_of_valence_states_at_300_K_per_cm3": 4e+19, "valence_top_at": "Γ", "distance_to_the_next_valence_band_eV": 0.1}, "ground_state": {"method": "r²SCAN+rVV10", "program": "dft", "energy_above_hull_meV_per_atom": 1, "magnetic_order": "none"}, "notes_on_the_results": {"notes": ["The gap of these bands, 0.65 eV, is well under HSE06's with spin–orbit coupling, 1.28, so their edges may be other states than the real ones, or have other shapes.", "The remaining notes are on the crystal's structure and ground state.", "At its size, the gap in r²SCAN+rVV10 is typically 20 to 40% too narrow, by our tests, and can be under half the real one."], "on_the_method": {"known_error": "These bands' gap is far from HSE06's, which our tests don't cover, and a light band's mass can then be off by a factor of two or more."}}, "run_times": {"this_property": ["r²SCAN+rVV10 single point with band energies, 6 runs (64 atoms, 3×3×3 k-mesh): from 17 s (bands at 3 k-points) to 6.0 min (bands at 320 k-points) on 16 vCPUs (AMD EPYC), summing to 15 min.", "BoltzTraP2, band interpolation and Boltzmann transport (64 atoms, 10 bands, 185 irreducible k-points): 4 s on 4 vCPUs (AMD EPYC).", "Together these used 4.0 vCPU-hours."]}}